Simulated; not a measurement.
{"property": "local vibrational modes of a defect", "host": "polar orthorhombic HfO₂", "formula": "HfO2", "defect": "C on a site of O paired with F on a site of O", "symbol": "C_O–F_O", "charge": "+1", "space_group_of_the_host": "Pca2_1", "series": ["Local modes of C on a site of O paired with another defect, in polar orthorhombic HfO₂", "Local modes of C_O–F_O in polar orthorhombic HfO₂, by charge", "Local modes of C_O–F_O(+1) across hosts"], "method": "Every value is calculated by DFT, and not measured, in the plane-wave PAW program VASP 6.6.1, and is in the meta-GGA r²SCAN unless it's under another method's name. The cell has 144 sites, on the lattice of r²SCAN in our DFT code, with one mean-value k-point, a cutoff of 500 eV and the PAW files C_GW_new, F_GW_new, Hf_sv_GW and O_GW_new. Its charge has a uniform background, and its forces no correction for that. Each run began with a rough one in PBEsol, from neutral atoms, whose mismatch in charge can set off a BRMIX warning there. The form and spin that it starts from were the lowest at this charge in HSE06, in a search of many sites, shapes and spins in our DFT code, on an earlier build, in which this charge is stable for some Fermi levels. That leaves out states whose carrier spreads into the host's bands. Such a search misses a lower form in about 4% of cases. r²SCAN relaxed that start, and moved each light atom (C#2 and F#1) by ±0.02 Å along three axes. The other force constants began as the perfect supercell's in r²SCAN, with guessed springs for new bonds. Those that a local mode needs were then calculated, by further moves along it, until at least 95% of it lay along calculated moves. That analysis is by our own code. To compare methods, r²SCAN, the screened hybrid HSE06 and the GGAs PBEsol and RPBE were each set to relax the defect in a cell of 96 sites with one k-point, and to move it there along the highest of those modes, up to three (only the highest of a degenerate set), allowing for a small change in their shape. All keep that one lattice. Each method's own would change its values. There is no dispersion term, spin–orbit coupling, temperature or zero-point expansion of the lattice.", "lab_check": "For modes of heavier atoms, r²SCAN passed a check against 45 measured lines in semiconductors, with none in an oxide. It found no mode for one. Its harmonic values of the rest were 2.0% off on average and 9% at worst, and its changes between defects in one host were 8% off, with the right sign in 269 of the 270 that were over 3%. HSE06 was about 2% off, and PBEsol and RPBE 3 to 4% too low. Over both H and heavier atoms, 45 isotope shifts were 4.6% off. Most of the measured lines were read in abstracts, reviews and tables, and no mode in a gap of the host's bands was among them.", "known_error": "Most defects' modes in such crystals differ by under 3% between this cell and a smaller one. But among those for which the smaller was given up, as here, they differed by up to 15%, and no cell larger than this one was tried. Harder PAW files at 950 eV changed 115 defects' modes by 0.5% on average and 7% at most. Moving every atom changed three defects' by at most 0.2%. A mode near a band's edge can count as local in one cell and not in another, and one can be missed if it's weakly localised, above all in a gap, or if it lies mostly on a displaced neighbour. Under 1,000 cm⁻¹ HSE06's values, which come from its forces, are now and then rough. ", "definitions": "A local mode here lies outside the perfect crystal's phonon bands (over 1% above their top, or in a gap and 2.5% clear of them), and has at least 30% of its kinetic energy on the light atoms and their neighbours. The defect's other atoms may have modes of their own, which are given apart, and only where they were calculated and lie over 2% above the bands. The point group is that of the atoms within about 3 Å of the defect, to 0.05 Å. Modes that it makes degenerate are given as one, at their mean, since the cell's shape and its k-points can split them, and can lower the point group too. Wavenumbers are harmonic unless they're called anharmonic, and are for each element's commonest isotope. Whether a mode shows in infrared absorption or Raman scattering isn't calculated. A light atom's force constants and own wavenumbers are with every other atom held, along its three principal axes, and aren't lines of a spectrum. Its quartiles are those of the wavenumbers among which its kinetic energy along that axis is shared once all atoms move. Inside the host's bands these are rough, since they rest mostly on the perfect crystal's force constants, and are no sharp lines. A small v is a vacancy.", "notes": ["In the search this charge was stable over less than 0.15 eV of Fermi levels in HSE06 and not stable in r²SCAN, so it may not occur in equilibrium.", "In the search r²SCAN preferred a somewhat different structure, so in r²SCAN this one may be metastable.", "A smaller cell, of 96 sites, was tried first and given up. A light atom's bond came out 2.7% off the search's."], "structure_in_r²SCAN": {"shape": "One F lies on a 3-fold site of O, with 3 Hf at 2.13 to 2.43 Å and 4 O at 2.52 to 2.76 Å. One C lies 0.51 Å from a 3-fold site of O, with 1 O at 1.63 Å and 4 Hf at 2.14 to 2.77 Å. Those two atoms are 2.91 Å apart. Of the host's other atoms, these have drawn apart: Hf–O from 2.14 to 2.79 Å.", "point_group": "C1", "atoms_Å": {"F#1": "0.000 0.000 0.000", "C#2": "0.836 -0.286 -2.769", "O#3": "-0.750 -0.658 -2.752", "Hf#4": "-0.855 -1.864 0.580", "Hf#5": "-0.462 1.247 -2.033", "Hf#6": "2.142 -1.826 -1.988", "Hf#7": "1.901 0.966 0.573", "Hf#8": "1.721 0.877 -4.510", "O#9": "0.798 2.276 -0.714", "O#10": "-2.466 -0.747 -0.230", "Hf#11": "-0.686 -1.768 -4.548"}, "largest_force_left_eV/Å": 0.005}, "electrons_in_r²SCAN": {"net_spin_μB": 0, "least_gap_within_one_spin_at_the_k_point_eV": 2.99, "energies_of_other_net_spins_above_it_unrelaxed_with_96_sites_and_one_k_point_eV": {"2 μB": 2.56}}, "top_of_the_host's_phonon_bands_in_r²SCAN": "786 cm⁻¹, from the force constants of a perfect cell of 144 sites. Those lack the long-range field of the longest longitudinal optical waves, which may lie higher, or in a gap. Without that field a gap among the optical bands can also close, and a mode in it then isn't listed.", "local_modes": [{"r²SCAN_wavenumber_cm⁻¹": 826, "degeneracy": 1, "lies": "5% above the host's phonon bands, but so near them that the longest longitudinal optical waves, which the cell lacks, may reach it", "motion": "C#2 moves to and fro between Hf#5 and Hf#6, lengthening one distance as it shortens the other: an asymmetric stretch.", "shares_of_its_kinetic_energy": {"C#2": 0.78, "O#3": 0.04}, "moves_for_a_longest_of_1": {"C#2": "-0.65 0.76 -0.06", "O#3": "0.12 0.14 0.08", "O#9": "-0.06 -0.02 -0.05"}, "changes_of_bonds_with_those_moves": {"C#2–O#3": -0.61, "C#2–Hf#5": -0.94, "C#2–Hf#6": 0.98, "C#2–Hf#8": -0.18}, "isotopes_in_r²SCAN": [{"change": "¹³C in place of ¹²C at C#2", "wavenumber_cm⁻¹": 801, "shift_cm⁻¹": -24.2}], "by_method_with_96_sites_and_one_k_point_cm⁻¹": {"r²SCAN": 830, "HSE06": 842, "PBEsol": 812, "RPBE": 828}, "methods'_range_as_%_of_their_mean": 3.5}], "light_atoms_in_r²SCAN": [{"atom": "C#2", "neighbours_Å": {"O#3": 1.629, "Hf#5": 2.139, "Hf#6": 2.165, "Hf#8": 2.273, "Hf#11": 2.771}, "principal_axes": [{"axis": "-0.63 0.77 -0.07", "force_constant_eV/Å²": 26.8, "own_wavenumber_cm⁻¹": 779, "quartiles_cm⁻¹": [830, 830, 830]}, {"axis": "-0.50 -0.34 0.79", "force_constant_eV/Å²": 13.1, "own_wavenumber_cm⁻¹": 546, "quartiles_cm⁻¹": [480, 570, 600]}, {"axis": "0.59 0.54 0.60", "force_constant_eV/Å²": 8.59, "own_wavenumber_cm⁻¹": 441, "quartiles_cm⁻¹": [310, 450, 530]}]}, {"atom": "F#1", "neighbours_Å": {"Hf#4": 2.131, "Hf#7": 2.208, "Hf#5": 2.43, "O#9": 2.515, "O#10": 2.587}, "principal_axes": [{"axis": "-0.66 -0.74 0.13", "force_constant_eV/Å²": 13.9, "own_wavenumber_cm⁻¹": 447, "quartiles_cm⁻¹": [380, 430, 500]}, {"axis": "-0.64 0.47 -0.61", "force_constant_eV/Å²": 6.53, "own_wavenumber_cm⁻¹": 306, "quartiles_cm⁻¹": [240, 280, 320]}, {"axis": "-0.39 0.48 0.79", "force_constant_eV/Å²": 4.02, "own_wavenumber_cm⁻¹": 240, "quartiles_cm⁻¹": [190, 220, 250]}]}], "bonds_by_method_with_96_sites_and_one_k_point_Å": {"C#2–O#3": {"r²SCAN": 1.626, "HSE06": 1.578, "PBEsol": 1.579, "RPBE": 1.629}, "mean from F#1 to Hf#4 and Hf#7": {"r²SCAN": 2.174, "HSE06": 2.177, "PBEsol": 2.177, "RPBE": 2.176}}, "host_crystal": {"primitive_cell_Å": ["0.0000 5.0301 0.0000", "0.0000 0.0000 5.0588", "5.2461 0.0000 0.0000"], "supercell_matrices": {"144 sites": [[-2, 1, -1], [1, -2, -1], [-1, -2, 1]], "96 sites": [[0, 0, 2], [1, 2, 0], [-2, 0, 1]]}}, "run_times": ["r²SCAN relaxation, force constants and local modes, in VASP, in the small cell (96 atoms): 1,540 s on 32 vCPUs (Intel Xeon).", "r²SCAN relaxation, force constants and local modes, in VASP, in the main cell (144 atoms): 9,470 s on 32 vCPUs (AMD EPYC).", "r²SCAN relaxation and displacements, in VASP, in the small cell (96 atoms): 2,149 s on 16 vCPUs (AMD EPYC).", "HSE06 relaxation and displacements, in VASP, in the small cell (96 atoms): 5,349 s on 32 vCPUs (AMD EPYC).", "PBEsol relaxation and displacements, in VASP, in the small cell (96 atoms): 643 s on 16 vCPUs (AMD EPYC).", "RPBE relaxation and displacements, in VASP, in the small cell (96 atoms): 864 s on 16 vCPUs (AMD EPYC).", "r²SCAN single point at another spin, in VASP, in the small cell (96 atoms): 264 s on 32 vCPUs (AMD EPYC)."]}